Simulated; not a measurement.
{"material": "I4₁/amd ZrSiO₄(110) on Cmcm TlI(010)", "family": "junctions of semiconductors and insulators", "design": {"substrate": "TlI", "film": "ZrSiO4", "fit": 1}, "method": "One abrupt interface between two stoichiometric slabs in vacuum, at 0 K, with the film strained to the substrate. Indices are on the axes of each space group's standard setting. Each crystal was relaxed beforehand in r²SCAN+rVV10 in VASP. The learned potential PET-MAD ranked its faces and endings, and with D3 chose the arrangement, and but for magnetic metals and some other magnets set the film's thinning and inner displacements and each slab's far face, which DFT holds as they are. r²SCAN+rVV10 in our DFT code (PAW, 480 eV, dipole correction) relaxed up to 6 Å on each side of the interface, and the same atoms of each slab alone, for up to three pairs of endings. The values are those of the pair with the highest work of separation less the cost of its two cuts, which is the potential's less what the bare slabs gain in DFT. Band edges are those of the unstrained bulk crystals in HSE06, plus any spin–orbit shift, lined up by the atoms' potentials in each slab's middle, and followed to the interface along any field there. The spin–orbit shifts of TlI are HSE06's own, on that build. They're how far the whole zone's edges move, against the mean potential, when the coupling is turned on. The spin–orbit shifts of ZrSiO₄ are from r²SCAN in VASP.", "check_against_measurements": {"summary": "The valence offsets were compared with published measurements on 103 pairs, whatever face was measured, and the conduction offsets on 40, many of them derived from measured gaps. They were 0.91 and 0.93 eV off (root mean square). Half of the valence offsets were within 0.38 eV, but 19 missed by over 1 eV, and the worst by 3.9 eV. Sorted afterwards, those with a face that is said to be made neutral by a partly filled plane, or with a warning of a field, did no better than predicting no change, and those with a gap of over 6 eV were about 1.2 eV off. The work and the dipole are unchecked. About a fifth of the library was added after this comparison: most of its magnets, ordered alloys and semimetals, every crystal of over 24 atoms, and those with Pr, Nd or a noble gas.", "properties": {"valence offset": {"bar": "missed, with a mean error in a change of 0.92 eV, against a bar of 0.35 and 1.76 for predicting no change", "least_change_taken_as_resolved": "0.95 eV"}, "conduction offset": {"bar": "missed, with a mean error in a change of 0.70 eV, against a bar of 0.35 and 1.42 for predicting no change", "least_change_taken_as_resolved": "0.95 eV"}}}, "known_limit": "Our DFT code often warns that a k-mesh, which is shifted off Γ, lacks the crystal's symmetry. For 107 bulk crystals with that warning, the HSE06 gaps were within 0.1 eV of VASP's. Its effect on the slabs is untested.", "warnings": ["Nothing tests how far the two crystals would react in time, or whether this interface could be grown. Other faces, endings or oxygen contents can give very different values."], "caution": "Some of these results are doubtful; see the notes after them.", "substrate": {"formula": "TlI", "space_group": "Cmcm", "lattice_lengths_A": [4.593, 12.852, 5.215], "face": "(010)", "cells_in_the_ending": 1, "outer_planes_before_relaxing": "Tl, I at 0.4 Å", "on_the_relaxed_bare_face": "each element's outermost atom lies at a depth of 0.0 Å for Tl and 0.3 Å for I", "hse06_gap_eV": 2.14, "r2scan_rvv10_gap_without_spin_orbit_coupling_eV": 2.4, "spin_orbit_coupling_included": true, "bare_ionisation_energy_eV": 5.27, "bare_electron_affinity_eV": 3.13}, "film": {"formula": "ZrSiO4", "space_group": "I4_1/amd", "lattice_lengths_A": [6.605, 6.605, 5.99], "face": "(110)", "cells_in_the_ending": 1, "outer_planes_before_relaxing": "O₂, ZrSi at 0.9 Å, O₂ at 1.7 Å, O₂ at 2.3 Å", "on_the_relaxed_bare_face": "each element's outermost atom lies at a depth of 0.0 Å for O, 0.8 Å for Si and 1.0 Å for Zr", "note": "The lattice lengths are the unstrained crystal's, and the bare levels the strained film's.", "hse06_gap_eV": 6.49, "r2scan_rvv10_gap_without_spin_orbit_coupling_eV": 5.27, "spin_orbit_coupling_included": true, "bare_ionisation_energy_eV": 9.12, "bare_electron_affinity_eV": 2.63}, "fit": "4 cells of ZrSiO₄(110) on 5 of TlI(010), with [1-1-3] along [201], in 119.8 Å² and 252 atoms; the film is strained by +4.4% and +2.5% in the plane and −3.7% along its normal", "values": {"valence_offset_eV": -3.48, "conduction_offset_eV": 0.86, "work_of_separation_J_per_m2": 0.3, "shortest_distance_across_A": 2.68, "interface_dipole_eV": 0.36, "alignment": "straddling (type I), with the lower conduction edge in TlI and the higher valence edge in TlI"}, "standard_errors": {}, "definitions": {"valence_offset_eV": "The film's valence edge less the substrate's.", "conduction_offset_eV": "The film's conduction edge less the substrate's.", "work_of_separation_J_per_m2": "The energy to part the interface into two relaxed slabs, with the film still strained.", "shortest_distance_across_A": "The shortest distance between an atom of the substrate and one of the film.", "interface_dipole_eV": "How far joining raises the film's levels against the substrate's, from where a common vacuum level puts them."}, "search": ["the learned potential PET-MAD, with D3's dispersion, relaxed 32 placings, and has a work of separation of 0.34 J/m² for this one", "TlI ends, before relaxing and in one cell of its face, in Tl, I at 0.4 Å", "ZrSiO₄ ends, before relaxing and in one cell of its face, in O₂, ZrSi at 0.9 Å, O₂ at 1.7 Å, O₂ at 2.3 Å"], "other_endings": [], "bonding": "shortest distance across 2.68 Å (O–Tl, the film's atom first); contacts within 1.17 times their covalent radii and 0.7 Å of both atoms' shortest: Zr–I 1.7 per nm² at 3.18–3.28 Å", "structure": {"cell_A": [[-9.185, 5.215, 0.0], [-4.593, -10.43, 0.0], [0.0, 0.0, 50.4]], "symbols": "Tl I I Tl Tl I I Tl Tl I I Tl Tl I I Tl Tl I I Tl Tl I I Tl Tl I I Tl Tl I I Tl Tl I I Tl Tl I I Tl Tl I I Tl Tl I I Tl Tl I I Tl Tl I I Tl Tl I I Tl O O Zr Si O O O O Zr Si O O O O Zr Si O O O O Zr Si O O O O Zr Si O O O O Zr Si O O O O Zr Si O O O O Zr Si O O O O Zr Si O O O O Zr Si O O O O Zr Si O O O O Zr Si O O O O Zr Si O O O O Zr Si O O O O Zr Si O O O O Zr Si O O O O Zr Si O O O O Zr Si O O O O Zr Si O O O O Zr Si O O O O Zr Si O O O O Zr Si O O O O Zr Si O O O O Zr Si O O O O Zr Si O O O O Zr Si O O O O Zr Si O O O O Zr Si O O O O Zr Si O O O O Zr Si O O O O Zr Si O O O O Zr Si O O", "substrate_atoms": 60, "positions_from_the_learned_potential_A": [[-6.89, -1.32, 6.76], [-4.6, -3.92, 7.12], [-6.88, -1.3, 10.07], [-4.59, -3.91, 10.43], [-4.59, -1.3, 13.17], [-6.89, -3.91, 13.57], [-9.19, -1.3, 16.49], [-6.89, -3.91, 16.89], [-6.82, -1.27, 19.57], [-4.55, -3.97, 19.9], [-6.76, -1.26, 22.78], [-4.16, -3.84, 23.25], [-6.89, 3.9, 6.76], [-4.6, 1.3, 7.12], [-11.47, -6.51, 10.07], [-4.59, 1.31, 10.43], [-9.19, -6.52, 13.17], [-6.89, 1.3, 13.57], [-9.19, 3.91, 16.49], [-6.89, 1.3, 16.89], [-11.47, -6.46, 20.75], [-4.58, 1.44, 20.13], [-6.97, 3.76, 24.54], [-4.85, 1.19, 24.15], [-2.3, -1.32, 6.76], [-9.19, 1.3, 7.12], [-2.29, -1.3, 10.07], [-9.18, 1.31, 10.43], [-9.19, 3.91, 13.17], [-2.3, -3.91, 13.57], [-4.59, -1.3, 16.49], [-2.3, -3.91, 16.89], [-2.32, -1.22, 19.66], [-9.12, 1.38, 20.03], [-2.1, -1.27, 22.91], [-9.27, 1.19, 23.37], [-6.89, -6.53, 6.76], [-4.6, -9.13, 7.12], [-6.88, -6.51, 10.07], [-4.59, -9.12, 10.43], [-4.59, -6.52, 13.17], [-2.3, 1.3, 13.57], [-9.19, -6.52, 16.49], [-2.3, 1.3, 16.89], [-6.76, -6.65, 20.82], [-4.55, -9.09, 19.93], [-6.11, -6.52, 24.59], [-4.37, -9.21, 23.75], [-11.48, -1.32, 6.76], [-9.19, -3.92, 7.12], [-11.47, -1.3, 10.07], [-9.18, -3.91, 10.43], [-9.19, -1.3, 13.17], [-11.48, -3.91, 13.57], [-4.59, -6.52, 16.49], [-11.48, -3.91, 16.89], [-11.36, -1.35, 19.59], [-9.07, -4.03, 19.87], [-11.21, -1.43, 22.84], [-8.63, -3.96, 23.45], [-6.76, 3.21, 43.64], [-6.18, -4.35, 43.64], [-7.62, -3.18, 42.64], [-5.9, -5.78, 42.86], [-10.25, -6.04, 41.92], [-7.29, -5.53, 41.92], [-8.41, -7.97, 41.31], [-9.12, -3.6, 41.31], [-8.77, -5.79, 40.48], [-4.75, -3.18, 40.48], [-6.92, -7.0, 39.63], [-10.62, -4.56, 39.63], [-7.74, -4.57, 39.08], [-9.8, -7.0, 39.08], [-5.9, -5.78, 38.23], [-7.62, -3.18, 38.23], [-6.29, -3.63, 37.39], [-6.66, 2.49, 37.39], [-10.11, -5.33, 36.82], [-7.43, -6.24, 36.82], [-4.75, -3.18, 35.98], [-8.77, -5.78, 35.98], [-8.64, -4.38, 35.14], [-8.9, -7.18, 35.14], [-7.17, 3.24, 34.57], [-5.77, -4.38, 34.57], [-5.32, 2.04, 33.73], [-5.9, -5.78, 33.73], [-10.3, -6.23, 32.89], [-7.24, -5.33, 32.89], [-8.38, -7.94, 32.33], [-9.16, -3.63, 32.33], [-8.77, -5.78, 31.49], [-4.75, -3.18, 31.49], [-6.93, -7.0, 30.62], [-10.63, -4.57, 30.64], [-7.76, -4.57, 30.07], [-9.8, -7.0, 30.06], [-5.91, -5.78, 29.25], [-7.62, -3.18, 29.24], [-6.26, -3.63, 28.42], [-6.67, 2.48, 28.35], [-10.18, -5.4, 27.85], [-7.41, -6.08, 27.78], [-7.04, -8.31, 27.03], [-8.84, -5.79, 26.91], [-9.05, -4.37, 26.06], [-8.75, -7.27, 26.22], [-9.06, -2.01, 43.64], [-3.88, 0.86, 43.64], [-5.32, 2.04, 42.64], [-3.6, -0.57, 42.86], [-7.95, -0.83, 41.92], [-4.99, -0.31, 41.92], [-6.11, -2.75, 41.31], [-6.83, 1.62, 41.31], [-6.47, -0.57, 40.48], [-7.05, -8.39, 40.48], [-4.62, -1.79, 39.63], [-8.32, 0.65, 39.63], [-5.45, 0.64, 39.08], [-7.5, -1.78, 39.08], [-3.6, -0.57, 38.23], [-5.33, 2.04, 38.23], [-3.99, 1.59, 37.39], [-8.96, -2.73, 37.39], [-7.81, -0.12, 36.82], [-5.14, -1.02, 36.82], [-7.05, -8.39, 35.98], [-6.47, -0.57, 35.98], [-6.35, 0.83, 35.14], [-6.6, -1.97, 35.14], [-9.47, -1.97, 34.57], [-3.48, 0.83, 34.57], [-7.62, -3.17, 33.73], [-3.6, -0.57, 33.73], [-8.01, -1.02, 32.89], [-4.94, -0.12, 32.89], [-6.09, -2.73, 32.33], [-6.86, 1.59, 32.33], [-6.47, -0.57, 31.49], [-7.05, -8.39, 31.49], [-4.62, -1.79, 30.62], [-8.31, 0.65, 30.63], [-5.46, 0.65, 30.05], [-7.49, -1.78, 30.07], [-3.59, -0.56, 29.23], [-5.32, 2.04, 29.21], [-3.95, 1.61, 28.39], [-8.97, -2.75, 28.38], [-7.84, -0.31, 27.74], [-5.06, -0.92, 27.79], [-4.73, -3.24, 27.11], [-6.44, -0.66, 26.87], [-6.59, 0.74, 26.01], [-6.18, -2.11, 26.09], [-3.32, -2.01, 43.64], [-11.92, -4.35, 43.64], [-4.18, -8.39, 42.64], [-11.64, -5.78, 42.86], [-2.21, -0.83, 41.92], [-13.03, -5.53, 41.92], [-9.56, 2.46, 41.31], [-5.68, -8.81, 41.31], [-0.73, -0.57, 40.48], [-10.49, -3.18, 40.48], [-8.07, 3.43, 39.63], [-2.58, 0.65, 39.63], [-13.48, -4.57, 39.08], [-1.76, -1.78, 39.08], [-11.64, -5.78, 38.23], [-4.18, -8.39, 38.23], [-12.03, -3.63, 37.39], [-3.22, -2.73, 37.39], [-2.07, -0.12, 36.82], [-8.58, 4.2, 36.82], [-10.49, -3.18, 35.98], [-0.73, -0.57, 35.98], [-5.2, -9.6, 35.14], [-10.04, 3.25, 35.14], [-3.73, -1.97, 34.57], [-11.51, -4.38, 34.57], [-1.88, -3.17, 33.73], [-11.64, -5.78, 33.73], [-2.27, -1.02, 32.89], [-12.98, -5.33, 32.89], [-9.53, 2.49, 32.33], [-5.71, -8.84, 32.33], [-0.73, -0.57, 31.49], [-10.49, -3.18, 31.49], [-8.07, 3.43, 30.63], [-2.58, 0.65, 30.64], [-4.33, -9.79, 30.06], [-1.73, -1.79, 30.05], [-11.66, -5.78, 29.26], [-4.21, -8.39, 29.24], [-12.03, -3.6, 28.42], [-3.19, -2.76, 28.35], [-2.12, -0.21, 27.8], [-8.53, 4.32, 27.77], [-8.17, 2.12, 27.0], [-0.77, -0.6, 26.89], [-5.52, -9.62, 26.04], [-9.83, 3.15, 26.17], [-5.62, -7.22, 43.64], [-9.62, 0.86, 43.64], [-1.88, -3.18, 42.64], [-9.34, -0.57, 42.86], [-4.51, -6.04, 41.92], [-10.73, -0.31, 41.92], [-11.85, -2.75, 41.31], [-3.38, -3.6, 41.31], [-3.03, -5.79, 40.48], [-8.19, 2.04, 40.48], [-10.37, -1.79, 39.63], [-4.88, -4.56, 39.63], [-11.19, 0.64, 39.08], [-4.06, -7.0, 39.08], [-9.34, -0.57, 38.23], [-1.88, -3.18, 38.23], [-9.73, 1.59, 37.39], [-5.51, -7.94, 37.39], [-4.36, -5.33, 36.82], [-10.88, -1.02, 36.82], [-8.19, 2.04, 35.98], [-3.03, -5.78, 35.98], [-2.9, -4.38, 35.14], [-12.34, -1.97, 35.14], [-6.03, -7.19, 34.57], [-9.22, 0.83, 34.57], [-4.18, -8.39, 33.73], [-9.34, -0.57, 33.73], [-4.56, -6.23, 32.89], [-10.68, -0.12, 32.89], [-11.83, -2.73, 32.33], [-3.41, -3.63, 32.33], [-3.03, -5.78, 31.49], [-8.19, 2.04, 31.49], [-10.37, -1.79, 30.61], [-4.87, -4.57, 30.63], [-11.18, 0.64, 30.04], [-4.08, -7.0, 30.08], [-9.32, -0.56, 29.21], [-1.84, -3.18, 29.21], [-9.65, 1.6, 28.38], [-5.54, -7.94, 28.37], [-4.4, -5.47, 27.81], [-10.82, -0.89, 27.75], [-10.53, -3.18, 27.12], [-3.04, -5.83, 26.86], [-3.27, -4.41, 26.03], [-12.03, -2.08, 26.11]], "relaxed_positions_A": [[-6.89, -1.32, 6.76], [-4.6, -3.92, 7.12], [-6.88, -1.3, 10.07], [-4.59, -3.91, 10.43], [-4.59, -1.3, 13.17], [-6.89, -3.91, 13.57], [-9.19, -1.3, 16.49], [-6.89, -3.91, 16.89], [-6.85, -1.23, 19.53], [-4.57, -3.96, 19.94], [-6.8, -1.23, 22.79], [-4.3, -3.77, 23.19], [-6.89, 3.9, 6.76], [-4.6, 1.3, 7.12], [-11.47, -6.51, 10.07], [-4.59, 1.31, 10.43], [-9.19, -6.52, 13.17], [-6.89, 1.3, 13.57], [-9.19, 3.91, 16.49], [-6.89, 1.3, 16.89], [-11.5, -6.45, 20.61], [-4.6, 1.5, 20.31], [-6.94, 3.72, 24.35], [-4.81, 1.2, 24.01], [-2.3, -1.32, 6.76], [-9.19, 1.3, 7.12], [-2.29, -1.3, 10.07], [-9.18, 1.31, 10.43], [-9.19, 3.91, 13.17], [-2.3, -3.91, 13.57], [-4.59, -1.3, 16.49], [-2.3, -3.91, 16.89], [-2.32, -1.2, 19.65], [-9.15, 1.44, 20.16], [-2.2, -1.25, 22.99], [-9.35, 1.24, 23.45], [-6.89, -6.53, 6.76], [-4.6, -9.13, 7.12], [-6.88, -6.51, 10.07], [-4.59, -9.12, 10.43], [-4.59, -6.52, 13.17], [-2.3, 1.3, 13.57], [-9.19, -6.52, 16.49], [-2.3, 1.3, 16.89], [-6.78, -6.6, 20.75], [-4.59, -9.06, 20.02], [-6.17, -6.57, 24.45], [-4.33, -9.17, 23.64], [-11.48, -1.32, 6.76], [-9.19, -3.92, 7.12], [-11.47, -1.3, 10.07], [-9.18, -3.91, 10.43], [-9.19, -1.3, 13.17], [-11.48, -3.91, 13.57], [-4.59, -6.52, 16.49], [-11.48, -3.91, 16.89], [-11.38, -1.34, 19.53], [-9.09, -4.03, 19.9], [-11.19, -1.44, 22.82], [-8.7, -3.88, 23.3], [-6.77, 3.19, 43.55], [-6.18, -4.37, 43.55], [-7.62, -3.19, 42.56], [-5.9, -5.8, 42.77], [-10.25, -6.06, 41.84], [-7.29, -5.54, 41.84], [-8.41, -7.98, 41.23], [-9.13, -3.61, 41.23], [-8.77, -5.8, 40.4], [-4.75, -3.19, 40.39], [-6.92, -7.02, 39.54], [-10.62, -4.58, 39.54], [-7.75, -4.59, 38.99], [-9.8, -7.01, 38.99], [-5.9, -5.8, 38.14], [-7.62, -3.19, 38.14], [-6.29, -3.64, 37.3], [-6.66, 2.47, 37.3], [-10.11, -5.35, 36.74], [-7.44, -6.25, 36.74], [-4.75, -3.19, 35.9], [-8.77, -5.8, 35.9], [-8.64, -4.4, 35.06], [-8.9, -7.2, 35.06], [-7.18, 3.23, 34.49], [-5.78, -4.4, 34.49], [-5.33, 2.02, 33.65], [-5.9, -5.8, 33.65], [-10.31, -6.25, 32.81], [-7.24, -5.35, 32.81], [-8.39, -7.96, 32.24], [-9.16, -3.64, 32.24], [-8.77, -5.8, 31.4], [-4.75, -3.19, 31.4], [-6.92, -7.01, 30.55], [-10.64, -4.59, 30.57], [-7.77, -4.58, 30.01], [-9.78, -7.02, 29.99], [-5.92, -5.79, 29.16], [-7.62, -3.19, 29.17], [-6.26, -3.64, 28.35], [-6.67, 2.47, 28.28], [-10.17, -5.41, 27.79], [-7.41, -6.07, 27.7], [-7.04, -8.34, 26.94], [-8.84, -5.8, 26.84], [-9.06, -4.37, 26.01], [-8.76, -7.29, 26.18], [-9.06, -2.02, 43.55], [-3.88, 0.85, 43.55], [-5.33, 2.02, 42.56], [-3.6, -0.59, 42.77], [-7.96, -0.84, 41.84], [-4.99, -0.33, 41.84], [-6.12, -2.77, 41.23], [-6.83, 1.6, 41.23], [-6.47, -0.59, 40.4], [-7.05, -8.41, 40.39], [-4.63, -1.8, 39.54], [-8.32, 0.64, 39.54], [-5.45, 0.63, 38.99], [-7.5, -1.8, 38.99], [-3.6, -0.58, 38.14], [-5.33, 2.02, 38.14], [-3.99, 1.57, 37.3], [-8.96, -2.74, 37.3], [-7.81, -0.13, 36.74], [-5.14, -1.04, 36.74], [-7.05, -8.41, 35.9], [-6.47, -0.58, 35.9], [-6.35, 0.82, 35.06], [-6.6, -1.99, 35.06], [-9.47, -1.99, 34.49], [-3.48, 0.82, 34.49], [-7.62, -3.19, 33.65], [-3.61, -0.59, 33.65], [-8.01, -1.04, 32.81], [-4.94, -0.14, 32.81], [-6.09, -2.74, 32.24], [-6.86, 1.57, 32.24], [-6.48, -0.59, 31.4], [-7.05, -8.41, 31.4], [-4.62, -1.8, 30.55], [-8.32, 0.63, 30.56], [-5.48, 0.64, 29.99], [-7.48, -1.81, 30.01], [-3.59, -0.57, 29.15], [-5.32, 2.03, 29.14], [-3.94, 1.58, 28.33], [-8.97, -2.76, 28.33], [-7.84, -0.34, 27.69], [-5.07, -0.91, 27.72], [-4.73, -3.24, 27.02], [-6.45, -0.65, 26.8], [-6.63, 0.76, 25.97], [-6.19, -2.11, 26.04], [-3.32, -2.02, 43.55], [-11.92, -4.37, 43.55], [-4.18, -8.41, 42.56], [-11.64, -5.8, 42.77], [-2.22, -0.84, 41.84], [-13.03, -5.54, 41.84], [-9.56, 2.45, 41.23], [-5.68, -8.83, 41.23], [-0.73, -0.59, 40.4], [-10.49, -3.19, 40.39], [-8.07, 3.41, 39.54], [-2.58, 0.64, 39.54], [-13.49, -4.59, 38.99], [-1.76, -1.8, 38.99], [-11.64, -5.8, 38.14], [-4.18, -8.41, 38.14], [-12.03, -3.64, 37.3], [-3.22, -2.74, 37.3], [-2.07, -0.13, 36.74], [-8.58, 4.18, 36.74], [-10.49, -3.19, 35.9], [-0.73, -0.58, 35.9], [-5.2, -9.61, 35.06], [-10.05, 3.23, 35.06], [-3.73, -1.99, 34.49], [-11.52, -4.4, 34.49], [-1.88, -3.19, 33.65], [-11.64, -5.8, 33.65], [-2.27, -1.04, 32.81], [-12.98, -5.35, 32.81], [-9.53, 2.47, 32.24], [-5.71, -8.86, 32.24], [-0.73, -0.59, 31.4], [-10.49, -3.19, 31.4], [-8.06, 3.42, 30.56], [-2.59, 0.62, 30.57], [-4.35, -9.8, 29.99], [-1.72, -1.81, 29.99], [-11.66, -5.8, 29.17], [-4.21, -8.4, 29.17], [-12.02, -3.63, 28.36], [-3.2, -2.76, 28.3], [-2.12, -0.26, 27.73], [-8.53, 4.33, 27.69], [-8.16, 2.09, 26.91], [-0.76, -0.61, 26.81], [-5.53, -9.62, 25.99], [-9.79, 3.14, 26.09], [-5.62, -7.24, 43.55], [-9.63, 0.85, 43.55], [-1.88, -3.19, 42.56], [-9.34, -0.59, 42.77], [-4.51, -6.06, 41.84], [-10.73, -0.33, 41.84], [-11.86, -2.77, 41.23], [-3.39, -3.61, 41.23], [-3.03, -5.8, 40.4], [-8.2, 2.02, 40.39], [-10.37, -1.8, 39.54], [-4.88, -4.58, 39.54], [-11.19, 0.63, 38.99], [-4.06, -7.01, 38.99], [-9.35, -0.58, 38.14], [-1.88, -3.19, 38.14], [-9.73, 1.57, 37.3], [-5.52, -7.96, 37.3], [-4.37, -5.35, 36.74], [-10.88, -1.04, 36.74], [-8.2, 2.02, 35.9], [-3.03, -5.8, 35.9], [-2.9, -4.4, 35.06], [-12.34, -1.99, 35.06], [-6.03, -7.2, 34.49], [-9.22, 0.82, 34.49], [-4.18, -8.41, 33.65], [-9.35, -0.59, 33.65], [-4.57, -6.25, 32.81], [-10.68, -0.14, 32.81], [-11.83, -2.74, 32.24], [-3.42, -3.64, 32.24], [-3.03, -5.8, 31.4], [-8.2, 2.02, 31.4], [-10.36, -1.8, 30.54], [-4.88, -4.59, 30.56], [-11.19, 0.63, 29.98], [-4.07, -7.02, 30.01], [-9.32, -0.58, 29.13], [-1.84, -3.2, 29.14], [-9.65, 1.58, 28.31], [-5.55, -7.95, 28.31], [-4.4, -5.49, 27.74], [-10.81, -0.9, 27.68], [-10.52, -3.2, 27.04], [-3.04, -5.84, 26.8], [-3.26, -4.41, 25.98], [-12.04, -2.1, 26.08]], "largest_force_eV_per_A": 0.047}, "notes_on_the_results": {"warnings": ["In the slab of ZrSiO₄, the elements' potentials have shifted from the bulk's by amounts that differ by 0.25 eV, and their mean places its edges.", "The joined cell has rearranged, moving an atom of I in TlI by 1.7 Å, and another search could end elsewhere.", "The comparison with measurements had no search of the whole zone, and took every spin–orbit shift from r²SCAN, so it doesn't test how the edges of TlI are found here."]}, "run_times": ["structure search with the learned potential PET-MAD and D3 (252 atoms): 923 s on 16 vCPUs (AMD EPYC).", "r²SCAN+rVV10 potentials and edges of a bulk crystal in our DFT code, 2 runs (4 to 12 atoms): 5 to 6 s each on 16 vCPUs (AMD EPYC).", "HSE06 band edges of a bulk crystal in our DFT code, 2 runs (4 to 12 atoms): 9 to 13 s each on 16 vCPUs (AMD EPYC).", "r²SCAN+rVV10 relaxation of a slab in our DFT code, 3 runs (60 to 252 atoms): 46 to 1,467 s each on 16 vCPUs (AMD EPYC).", "r²SCAN+rVV10 single point of a slab in our DFT code, 3 runs (60 to 252 atoms): 29 to 456 s each on 16 vCPUs (AMD EPYC, Intel Xeon).", "HSE06 band edges of TlI, at listed points and over the zone, in our DFT code (4 atoms): 14 s on 16 vCPUs (Intel Xeon).", "HSE06 band edges of TlI over the zone, without and with spin–orbit coupling, each started from r²SCAN, in our DFT code (4 atoms): 87 s on 16 vCPUs (Intel Xeon).", "HSE06 band edges of ZrSiO₄, at listed points and over the zone, in our DFT code (12 atoms): 19 s on 16 vCPUs (AMD EPYC)."]}